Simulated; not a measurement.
{"formula": "Ca6Rh5O15", "space_group": "R32", "property": "effective masses", "method": {"name": "r²SCAN without spin–orbit coupling or phonons, as the bare bands' conductivity masses, averaged over each edge's carriers at 300 K", "program": "The DFT code and BoltzTraP2 26.3.1"}, "notes": ["A carrier's mass is the harmonic mean over directions.", "The distance to the next band is the least at one k-point, among the states within 0.1 eV of the edge.", "The masses are averaged over magnetic domains.", "The moments are held in their order, which a real crystal may have lost at 300 K. Another order, even of nearly the same energy, can halve or double a heavy mass.", "The remaining notes are on the crystal's structure and ground state.", "r²SCAN can choose the wrong magnetic order, or give one to a crystal that really has none."], "caution": "Some of these results are doubtful; see the notes after them.", "structure": {"cell": {"a": 9.256, "c": 13.039}, "sites": [["Ca", "9d", 0.6494, 0, 0], ["Ca", "9e", 0.3109, 0, 0.5], ["Rh", "3a", 0, 0, 0], ["Rh", "6c", 0, 0, 0.2021], ["Rh", "6c", 0, 0, 0.3983], ["O", "9e", 0.8344, 0, 0.5], ["O", "18f", 0.0271, 0.1841, 0.7], ["O", "18f", 0.0613, 0.8767, 0.1018]], "relaxed_in": "r²SCAN", "starting_structure": "a guess, made by putting other elements into another crystal's structure, and relaxing or resizing it with learned potentials"}, "values": {"electron_mass_mₑ": 15, "electron_masses_by_direction_mₑ": {"in the ab plane": 20, "along c": 9.8}, "electron_density_of_states_mass_mₑ": 9.0, "effective_density_of_conduction_states_at_300_K_per_cm3": 6.8e+20, "distance_to_the_next_conduction_band_of_its_spin_eV": 0.0, "hole_mass_mₑ": 6.1, "hole_masses_by_direction_mₑ": {"in the ab plane": 8.8, "along c": 3.8}, "hole_density_of_states_mass_mₑ": 5.2, "effective_density_of_valence_states_at_300_K_per_cm3": 2.9e+20, "distance_to_the_next_valence_band_of_its_spin_eV": 0.15}, "ground_state": {"method": "r²SCAN", "program": "dft", "energy_above_hull_meV_per_atom": 79, "magnetic_order": "antiferromagnetic", "kind_of_order_is_decided_in_this_method": false}, "notes_on_the_results": {"notes": ["The gap of these bands, 0.20 eV, is well under HSE06's, 1.44, but HSE06 can overstate the gaps of such compounds, so either may be the nearer.", "The real crystal may be a metal, without these band edges.", "The magnetic cell is twice as large as the crystal's primitive cell. That folds the bands, so the next band can be the same one, brought from another wavevector.", "The remaining notes are on the crystal's structure and ground state.", "The magnetic order is undecided, since the states that were compared may fill their orbitals differently.", "In its magnetic order, a distortion strains the crystal by up to 0.3% and shifts atoms by up to 0.03 Å, which is averaged out in the structure that is given.", "Without a U, the gap in r²SCAN of a compound with moments on an open d shell can be several times too narrow.", "The ground state leaves out spin–orbit coupling, which is strong on Rh, and can change or remove the moments, and with them the order and any gap."], "on_the_method": {"known_error": "We have no test on magnets or on bands as narrow as its electrons' and holes', whose masses depend strongly on the functional, and whose real carriers often hop as small polarons."}}, "run_times": {"this_property": ["r²SCAN single point with band energies, 6 runs (52 atoms, 200 k-points, spin-polarised): from 6.2 min (bands at 30 k-points) to 14 min (bands at 125 k-points) on 16 vCPUs (Intel Xeon), summing to 63 min.", "BoltzTraP2, band interpolation and Boltzmann transport (52 atoms, 22 bands, 131 irreducible k-points): 5 s on 4 vCPUs (AMD EPYC).", "Together these used 17 vCPU-hours."]}}